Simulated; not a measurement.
{"series": "Adsorption of compounds of W on Si(100)-(2×1), with one NH₂ and one H on each dimer, and every NH₂ on the same side of the row", "what_changes": "the ligands", "about": "These values are gathered from the members' own records, and the series may have further members that aren't given here. A pair of members is compared in the methods that have both. The methods disagree on it if two put it in opposite orders, each by more than any stated margin, and it's otherwise too close to tell if one is within that margin. Signs are counted likewise. A percentage is null where the mean size is within the margin. Agreement between methods doesn't show that they're right.", "quantities": [{"quantity": "adsorption energy, in eV", "methods_and_checks": ["Plane-wave PAW DFT, with one adsorbate in a periodic slab's cell. A learned potential proposed the poses, r²SCAN+rVV10 relaxed the best, and the other functionals took its lowest structure, which they relaxed again on metals and left as it was elsewhere, so another form may be lower in them. Each value is for the lowest structure found in which the adsorbate stays whole, counted from the clean slab and the free adsorbate, and is negative for binding. A member that reacted in every start, or in effect in its lowest structure, is missing. Reactions weren't searched for and no barrier was calculated, so a member with no remark on a lower product may be only metastable too. Members can also differ in their cell, as each one's coverage shows, and unlike surfaces in their slab's thickness and in how fully they're ended."], "members": [{"member": "WCl5", "note": "0.8 per nm²; W bonded to the surface's N at 2.22 Å, hydrogen-bonded; its class is unchecked against measurements; its own record has a doubt", "r²SCAN+rVV10": -1.69, "rev-vdW-DF2": -1.57, "RPBE-D3": -1.61, "HSE06-D3": -1.87}, {"member": "W(CO)6", "note": "0.8 per nm²; no bond to the surface; its class is unchecked against measurements", "r²SCAN+rVV10": -0.45, "rev-vdW-DF2": -0.37, "RPBE-D3": -0.41, "HSE06-D3": -0.56, "ωB97M-V": -0.54}, {"member": "W(NtBu)2(NMe2)2", "note": "0.4 per nm²; no bond to the surface; its class is unchecked against measurements", "r²SCAN+rVV10": -0.8, "rev-vdW-DF2": -0.69, "RPBE-D3": -0.8, "HSE06-D3": -0.86, "ωB97M-V": -0.89}], "agreement": {"margin": 0.05, "all methods": {"on_each_member's_sign": {"agree": 3, "disagree": 0}, "on_each_pair's_order": {"agree": 3, "disagree": 0}}, "rev-vdW-DF2 against r²SCAN+rVV10": {"on_each_member's_sign": {"agree": 3, "disagree": 0}, "on_each_pair's_order": {"agree": 3, "disagree": 0}, "mean_difference": 0.103, "mean_absolute_difference_as_percent_of_the_mean_size": 10.5, "mean_absolute_difference_in_changes_between_members_as_percent_of_their_mean_size": 3.2}, "RPBE-D3 against r²SCAN+rVV10": {"on_each_member's_sign": {"agree": 3, "disagree": 0}, "on_each_pair's_order": {"agree": 3, "disagree": 0}, "mean_difference": 0.04, "mean_absolute_difference_as_percent_of_the_mean_size": 4.1, "mean_absolute_difference_in_changes_between_members_as_percent_of_their_mean_size": 6.5}, "HSE06-D3 against r²SCAN+rVV10": {"on_each_member's_sign": {"agree": 3, "disagree": 0}, "on_each_pair's_order": {"agree": 3, "disagree": 0}, "mean_difference": -0.117, "mean_absolute_difference_as_percent_of_the_mean_size": 11.9, "mean_absolute_difference_in_changes_between_members_as_percent_of_their_mean_size": 9.7}, "ωB97M-V against r²SCAN+rVV10": {"on_each_member's_sign": {"agree": 2, "disagree": 0}, "on_each_pair's_order": {"agree": 1, "disagree": 0}, "mean_difference": -0.09, "mean_absolute_difference_as_percent_of_the_mean_size": 14.4, "mean_absolute_difference_in_changes_between_members_as_percent_of_their_mean_size": 0.0}}}]}